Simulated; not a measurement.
{"formula": "Sr3AtO7", "space_group": "Cm", "property": "magnetic ground state among collinear orders", "method": {"name": "r²SCAN", "program": "dft", "known_error": "On insulators without a U in our tests, it told rightly whether a magnet has a net moment or is an antiferromagnet in 124 of 135, missed measured ordered moments by 0.4 μB on average, and gave an order to 9 of 22 that really have none."}, "notes": ["The moments are spins alone, and a site's is that within a sphere whose radius is about 0.4 of its atom's shortest bond.", "A label such as O3 counts that element's sites, in the structure's order.", "The values with spin–orbit coupling rest on a further run, with no atom moved and the spins started along c. All the others leave it out.", "Nearly all the compounds of At from which the hull is built are copies of like elements' compounds, so a missing competing phase is likelier than usual.", "Spin–orbit coupling, left out unless a result names it, is strong in At. In our r²SCAN tests it raised four astatides' formation energies by 0.2 eV per At atom, lowered KAtF₄'s by as much, and narrowed the astatides' gaps by up to 0.9 eV.", "Where the moments lie on non-metals, the gap in r²SCAN can be far narrower than a hybrid functional's."], "caution": "Some of these results are doubtful; see the notes after them.", "structure": {"cell": {"a": 8.293, "b": 8.046, "c": 6.388, "beta": 122.75}, "sites": [["Sr", "2a", 0, 0, 0], ["Sr", "4b", 0.0015, 0.2796, 0.5124], ["At", "2a", 0.4974, 0, 0.0088], ["O", "2a", 0.3427, 0, 0.1664], ["O", "2a", 0.6607, 0, 0.8622], ["O", "2a", 0.9847, 0, 0.6112], ["O", "4b", 0.149, 0.3143, 0.2453], ["O", "4b", 0.3435, 0.179, 0.7646]], "relaxed_in": "r²SCAN", "starting_structure": "a guess, made by putting other elements into another crystal's structure, with its cell estimated from like compounds, by learned potentials and a fit to DFT's volumes"}, "values": {"magnetic_order": "ferromagnetic", "kind_of_order_is_decided_in_this_method": false, "net_moment_μB_per_formula_unit": 1.0, "magnetisation_T": 0.065, "site_moments_μB": {"O3": 0.83, "O4": 0.03}, "with_spin_orbit": {"sizes_of_spin_moments_μB": {"O": {"from": 0.0, "to": 0.83}}, "net_spin_moment_μB_per_formula_unit": 1.0}, "without_it_on_the_same_k_points": {"sizes_of_spin_moments_μB": {"O": {"from": 0.0, "to": 0.83}}, "net_spin_moment_μB_per_formula_unit": 1.0}, "list_of_orders": [{"order": "spins opposed in all of the O3–O3 pairs at 5.78 Å and all at 6.39 Å", "energy_meV_per_magnetic_atom": -0.3}, {"order": "spins opposed in half of the O3–O3 pairs at 5.78 Å and none at 6.39 Å", "energy_meV_per_magnetic_atom": -0.3}, {"order": "spins opposed in none of the O3–O3 pairs at 5.78 Å and all at 6.39 Å", "energy_meV_per_magnetic_atom": -0.2}, {"order": "parallel spins", "energy_meV_per_magnetic_atom": 0}]}, "ground_state": {"method": "r²SCAN", "program": "dft", "energy_above_hull_meV_per_atom": 110}, "notes_on_the_results": {"notes": ["By their coarse meshes of k-points, the list's energies can be several meV off.", "The lowest orders that were compared lie within 1 meV per magnetic atom of each other, so in this method the crystal would order only below about 10 K, if at all, unless other pairs of spins couple more strongly.", "The magnetic order is undecided, since the lowest states are too close to rank with confidence. One of them has opposed spins and no net moment, and the values are for another.", "No state is clearly lower than this one, of those found from seven collinear starts. The list's distances and energies, per magnetic atom, are from rougher runs with fewer k-points, on the structure relaxed from parallel spins. With the full k-points, and relaxed only where that promised a gain, the best other state lies 0.3 meV per magnetic atom lower. That is so slight that parallel spins are shown by convention. The gap depends on the order: in r²SCAN and on the same k-points, another state, with opposed spins and no net moment, has a gap that is 0.08 eV wider. The list leaves out further states, from +0.1 up. The atoms that count as magnetic here are 1/7 of the O."]}}